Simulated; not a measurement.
{"material": "I4/mmm Ca₄Bi₂O(001) on I4₁/amd Mg₂NF(001)", "family": "junctions of semiconductors and insulators", "design": {"substrate": "Mg2NF", "film": "Ca4Bi2O", "fit": 1}, "method": "One abrupt interface between two stoichiometric slabs in vacuum, at 0 K, with the film strained to the substrate. Indices are on the axes of each space group's standard setting. Each crystal was relaxed beforehand in r²SCAN+rVV10 in VASP. The learned potential PET-MAD ranked its faces and endings, and with D3 chose the arrangement, and but for magnetic metals and some other magnets set the film's thinning and inner displacements and each slab's far face, which DFT holds as they are. r²SCAN+rVV10 in our DFT code (PAW, 480 eV, dipole correction) relaxed up to 6 Å on each side of the interface, and the same atoms of each slab alone, for up to three pairs of endings. The values are those of the pair with the highest work of separation less the cost of its two cuts, which is the potential's less what the bare slabs gain in DFT. Band edges are those of the unstrained bulk crystals in HSE06, plus any spin–orbit shift from r²SCAN in VASP, lined up by the atoms' potentials in each slab's middle, and followed to the interface along any field there.", "check_against_measurements": {"summary": "The valence offsets were compared with published measurements on 103 pairs, whatever face was measured, and the conduction offsets on 40, many of them derived from measured gaps. They were 0.91 and 0.93 eV off (root mean square). Half of the valence offsets were within 0.38 eV, but 19 missed by over 1 eV, and the worst by 3.9 eV. Sorted afterwards, those with a face that is said to be made neutral by a partly filled plane, or with a warning of a field, did no better than predicting no change, and those with a gap of over 6 eV were about 1.2 eV off. The work and the dipole are unchecked. About a fifth of the library was added after this comparison: most of its magnets, ordered alloys and semimetals, every crystal of over 24 atoms, and those with Pr, Nd or a noble gas.", "properties": {"valence offset": {"bar": "missed, with a mean error in a change of 0.92 eV, against a bar of 0.35 and 1.76 for predicting no change", "least_change_taken_as_resolved": "0.95 eV"}, "conduction offset": {"bar": "missed, with a mean error in a change of 0.70 eV, against a bar of 0.35 and 1.42 for predicting no change", "least_change_taken_as_resolved": "0.95 eV"}}}, "known_limit": "Our DFT code often warns that a k-mesh, which is shifted off Γ, lacks the crystal's symmetry. For 107 bulk crystals with that warning, the HSE06 gaps were within 0.1 eV of VASP's. Its effect on the slabs is untested.", "warnings": ["Nothing tests how far the two crystals would react in time, or whether this interface could be grown. Other faces, endings or oxygen contents can give very different values."], "substrate": {"formula": "Mg2NF", "space_group": "I4_1/amd", "lattice_lengths_A": [4.156, 4.156, 9.986], "face": "(001)", "cells_in_the_ending": 1, "outer_planes_before_relaxing": "Mg, NF at 0.4 Å, Mg at 0.7 Å, Mg at 2.5 Å", "on_the_relaxed_bare_face": "each element's outermost atom lies at a depth of 0.0 Å for Mg, 0.1 Å for F and 0.3 Å for N", "hse06_gap_eV": 3.67, "r2scan_rvv10_gap_without_spin_orbit_coupling_eV": 2.93, "spin_orbit_coupling_included": false, "bare_ionisation_energy_eV": 4.92, "bare_electron_affinity_eV": 1.25}, "film": {"formula": "Ca4Bi2O", "space_group": "I4/mmm", "lattice_lengths_A": [4.722, 4.722, 16.466], "face": "(001)", "cells_in_the_ending": 1, "outer_planes_before_relaxing": "Ca, Bi at 0.4 Å, Ca₂O at 2.7 Å", "on_the_relaxed_bare_face": "each element's outermost atom lies at a depth of 0.0 Å for Ca, 0.2 Å for Bi and 2.5 Å for O", "note": "The lattice lengths are the unstrained crystal's, and the bare levels the strained film's.", "hse06_gap_eV": 0.92, "r2scan_rvv10_gap_without_spin_orbit_coupling_eV": 1.15, "spin_orbit_coupling_included": true, "bare_ionisation_energy_eV": 3.45, "bare_electron_affinity_eV": 2.52}, "fit": "4 cells of Ca₄Bi₂O(001) on 5 of Mg₂NF(001), with [100] along [120], in 86.4 Å² and 244 atoms; the film is strained by −1.6% and −1.6% in the plane and +1.0% along its normal", "values": {"valence_offset_eV": 2.56, "conduction_offset_eV": -0.19, "work_of_separation_J_per_m2": 0.65, "shortest_distance_across_A": 2.47, "interface_dipole_eV": 1.08, "alignment": "straddling (type I), with the lower conduction edge in Ca₄Bi₂O and the higher valence edge in Ca₄Bi₂O"}, "standard_errors": {}, "definitions": {"valence_offset_eV": "The film's valence edge less the substrate's.", "conduction_offset_eV": "The film's conduction edge less the substrate's.", "work_of_separation_J_per_m2": "The energy to part the interface into two relaxed slabs, with the film still strained.", "shortest_distance_across_A": "The shortest distance between an atom of the substrate and one of the film.", "interface_dipole_eV": "How far joining raises the film's levels against the substrate's, from where a common vacuum level puts them."}, "search": ["the learned potential PET-MAD, with D3's dispersion, relaxed 32 placings, and has a work of separation of 0.78 J/m² for this one", "Mg₂NF ends, before relaxing and in one cell of its face, in Mg, NF at 0.4 Å, Mg at 0.7 Å, Mg at 2.5 Å", "Ca₄Bi₂O ends, before relaxing and in one cell of its face, in Ca, Bi at 0.4 Å, Ca₂O at 2.7 Å"], "other_endings": [], "bonding": "shortest distance across 2.47 Å (Ca–N, the film's atom first); contacts within 1.17 times their covalent radii and 0.7 Å of both atoms' shortest: Ca–N 2.3 per nm² at 2.47–2.50 Å, Ca–F 1.2 per nm² at 2.60 Å, Bi–Mg 2.3 per nm² at 2.99–3.00 Å, Ca–Mg 3.5 per nm² at 3.09–3.51 Å", "structure": {"cell_A": [[4.156, 8.312, 0.0], [-8.312, 4.156, 0.0], [0.0, 0.0, 56.0]], "symbols": "Mg N F Mg Mg N F Mg Mg N F Mg Mg N F Mg Mg N F Mg Mg N F Mg Mg N F Mg Mg N F Mg Mg N F Mg Mg N F Mg Mg N F Mg Mg N F Mg Mg N F Mg Mg N F Mg Mg N F Mg Mg N F Mg Mg N F Mg Mg N F Mg Mg N F Mg Mg N F Mg Mg N F Mg Mg N F Mg Mg N F Mg Mg N F Mg Mg N F Mg Mg N F Mg Mg N F Mg Mg N F Mg Mg N F Mg Mg N F Mg Mg N F Mg Mg N F Mg Mg N F Mg Mg N F Mg Mg N F Mg Mg N F Mg Mg N F Mg Mg N F Mg Mg N F Mg Mg N F Mg Ca Bi Ca Ca O Bi Ca Ca Bi Ca Ca O Bi Ca Ca Bi Ca Ca O Bi Ca Ca Bi Ca Ca O Bi Ca Ca Bi Ca Ca O Bi Ca Ca Bi Ca Ca O Bi Ca Ca Bi Ca Ca O Bi Ca Ca Bi Ca Ca O Bi Ca Ca Bi Ca Ca O Bi Ca Ca Bi Ca Ca O Bi Ca Ca Bi Ca Ca O Bi Ca Ca Bi Ca Ca O Bi Ca", "substrate_atoms": 160, "positions_from_the_learned_potential_A": [[-2.08, 6.23, 6.67], [-2.08, 8.31, 7.0], [-0.0, 6.23, 6.73], [-4.16, 4.15, 7.25], [-2.08, 8.31, 9.09], [-0.0, 8.31, 9.47], [-2.08, 6.23, 9.53], [-4.16, 6.23, 9.86], [-0.0, 8.31, 11.6], [-0.0, 6.23, 11.97], [-2.08, 8.31, 11.97], [-2.08, 6.23, 12.34], [-0.0, 6.23, 14.1], [-2.08, 6.23, 14.47], [-0.0, 8.31, 14.47], [-2.08, 4.16, 14.83], [-2.08, 6.23, 16.59], [-2.08, 8.31, 16.96], [-0.0, 6.23, 16.96], [-4.16, 4.16, 17.33], [-2.08, 8.31, 19.09], [-0.0, 8.31, 19.46], [-2.08, 6.23, 19.46], [-4.16, 6.23, 19.83], [0.04, 8.31, 21.52], [0.01, 6.27, 21.93], [-2.08, 8.31, 21.67], [-2.08, 6.37, 22.25], [0.02, 6.31, 24.07], [-2.05, 6.34, 24.31], [-4.16, 4.16, 24.29], [-2.08, 4.29, 24.28], [-2.08, 10.39, 6.67], [-6.24, 4.16, 7.0], [-0.0, 10.39, 6.73], [-4.16, 8.31, 7.25], [-6.24, 4.16, 9.09], [-4.16, 4.16, 9.47], [-2.08, 10.39, 9.53], [-4.16, 10.39, 9.86], [-4.16, 4.16, 11.6], [-0.0, 10.39, 11.97], [-6.23, 4.16, 11.97], [-2.08, 10.39, 12.34], [-0.0, 10.39, 14.1], [-2.08, 10.39, 14.47], [-4.16, 4.16, 14.47], [-2.08, 8.31, 14.83], [-2.08, 10.39, 16.59], [-6.23, 4.16, 16.96], [-0.0, 10.39, 16.96], [-4.16, 8.31, 17.33], [-6.23, 4.16, 19.09], [-4.16, 4.16, 19.46], [-2.08, 10.39, 19.46], [-4.16, 10.39, 19.83], [-4.16, 4.15, 21.63], [0.03, 10.36, 21.99], [-6.22, 4.15, 22.2], [-2.07, 10.25, 22.27], [-0.02, 10.33, 24.24], [-2.1, 10.27, 24.34], [-4.23, 8.36, 25.0], [-2.09, 8.29, 24.98], [-6.24, 6.23, 6.67], [2.07, 4.16, 7.0], [-4.16, 6.23, 6.73], [4.15, 8.31, 7.25], [2.08, 4.16, 9.09], [-4.16, 8.31, 9.47], [-6.24, 6.23, 9.53], [-0.0, 2.08, 9.86], [-4.16, 8.31, 11.6], [-4.16, 6.23, 11.97], [2.08, 4.16, 11.97], [-6.23, 6.23, 12.34], [-4.16, 6.23, 14.1], [-6.23, 6.23, 14.47], [-4.16, 8.31, 14.47], [-6.23, 4.16, 14.83], [-6.23, 6.23, 16.59], [2.08, 4.16, 16.96], [-4.16, 6.23, 16.96], [-8.31, 4.16, 17.33], [2.08, 4.16, 19.09], [-4.16, 8.31, 19.46], [-6.23, 6.23, 19.46], [0.0, 2.08, 19.83], [-4.2, 8.32, 21.52], [-4.19, 6.26, 21.98], [2.06, 4.16, 21.92], [-6.23, 6.3, 22.35], [-4.14, 6.31, 24.2], [-6.24, 6.16, 24.62], [-4.14, 12.45, 24.23], [-6.24, 4.03, 24.33], [2.07, 6.23, 6.67], [2.07, 8.31, 7.0], [-4.16, 10.39, 6.73], [-0.0, 4.15, 7.25], [2.08, 8.31, 9.09], [4.15, 8.31, 9.47], [2.08, 6.23, 9.53], [-0.0, 6.23, 9.86], [4.16, 8.31, 11.6], [-4.16, 10.39, 11.97], [2.08, 8.31, 11.97], [2.08, 6.23, 12.34], [-4.16, 10.39, 14.1], [2.08, 6.23, 14.47], [4.16, 8.31, 14.47], [-6.23, 8.31, 14.83], [2.08, 6.23, 16.59], [2.08, 8.31, 16.96], [-4.16, 10.39, 16.96], [0.0, 4.16, 17.33], [2.08, 8.31, 19.09], [4.16, 8.31, 19.46], [2.08, 6.23, 19.46], [0.0, 6.23, 19.83], [-4.16, 12.45, 21.6], [-4.16, 10.36, 21.93], [2.11, 8.32, 21.91], [2.08, 6.24, 22.31], [-4.17, 10.31, 24.06], [2.08, 6.25, 24.41], [-0.01, 4.18, 24.25], [1.97, 4.23, 25.0], [-2.08, 2.08, 6.67], [-2.08, 4.16, 7.0], [-0.0, 2.08, 6.73], [-0.0, 8.31, 7.25], [-2.08, 4.16, 9.09], [-0.0, 4.16, 9.47], [-2.08, 2.08, 9.53], [-0.0, 10.39, 9.86], [-0.0, 4.16, 11.6], [-0.0, 2.08, 11.97], [-2.08, 4.16, 11.97], [-2.08, 2.08, 12.34], [-0.0, 2.08, 14.1], [-2.08, 2.08, 14.47], [-0.0, 4.16, 14.47], [2.08, 8.31, 14.83], [-2.08, 2.08, 16.59], [-2.08, 4.16, 16.96], [-0.0, 2.08, 16.96], [0.0, 8.31, 17.33], [-2.08, 4.16, 19.09], [-0.0, 4.16, 19.46], [-2.08, 2.08, 19.46], [-4.16, 2.08, 19.83], [0.01, 4.17, 21.6], [0.0, 2.08, 21.99], [-2.09, 4.16, 22.17], [-2.08, 2.01, 22.35], [0.01, 2.08, 24.15], [-2.06, 2.15, 24.61], [0.06, 8.23, 25.14], [2.21, 8.25, 25.0], [-4.09, 9.43, 49.33], [-0.98, 10.47, 49.18], [-2.02, 8.39, 46.78], [-3.05, 11.5, 46.77], [-4.09, 9.43, 46.84], [-0.97, 10.47, 44.44], [-4.09, 9.43, 44.04], [-0.97, 10.46, 41.2], [-4.09, 9.43, 40.8], [-3.05, 11.5, 38.46], [-2.01, 8.39, 38.46], [-0.97, 10.47, 38.46], [-4.09, 9.43, 36.12], [-0.97, 10.46, 35.72], [-4.09, 9.43, 32.88], [-0.97, 10.47, 32.49], [-2.01, 8.39, 30.14], [-3.0, 11.54, 30.15], [-4.1, 9.43, 30.02], [-0.98, 10.55, 27.76], [-2.05, 2.81, 26.97], [-6.17, 5.27, 49.33], [-3.05, 6.31, 49.18], [-4.09, 4.23, 46.78], [-5.13, 7.35, 46.77], [-6.17, 5.27, 46.84], [-3.05, 6.31, 44.44], [-6.17, 5.27, 44.04], [-3.05, 6.31, 41.2], [-6.17, 5.27, 40.8], [-5.13, 7.35, 38.46], [-4.09, 4.23, 38.46], [-3.05, 6.31, 38.46], [-6.17, 5.27, 36.12], [-3.05, 6.31, 35.72], [-6.17, 5.27, 32.88], [-3.05, 6.31, 32.49], [-4.09, 4.24, 30.13], [-5.13, 7.31, 30.18], [-6.17, 5.28, 30.44], [-3.04, 6.26, 27.73], [0.07, 7.38, 27.57], [0.06, 7.35, 49.33], [3.18, 8.39, 49.18], [2.14, 6.31, 46.78], [1.1, 9.42, 46.77], [0.06, 7.35, 46.84], [3.18, 8.39, 44.44], [0.07, 7.35, 44.04], [3.18, 8.39, 41.2], [0.07, 7.35, 40.8], [1.11, 9.43, 38.46], [2.14, 6.31, 38.46], [3.18, 8.39, 38.46], [0.07, 7.35, 36.12], [3.18, 8.39, 35.72], [0.07, 7.35, 32.88], [3.19, 8.39, 32.49], [2.14, 6.31, 30.18], [1.1, 9.47, 30.18], [0.07, 7.35, 30.03], [3.26, 8.34, 27.8], [-6.15, 5.6, 26.99], [-2.01, 3.19, 49.33], [1.1, 4.23, 49.18], [0.06, 2.15, 46.78], [-0.98, 5.27, 46.77], [-2.01, 3.19, 46.84], [1.1, 4.23, 44.44], [-2.01, 3.19, 44.04], [1.11, 4.23, 41.2], [-2.01, 3.19, 40.8], [-0.97, 5.27, 38.46], [0.07, 2.15, 38.46], [1.1, 4.23, 38.46], [-2.01, 3.19, 36.12], [1.1, 4.23, 35.72], [-2.01, 3.19, 32.88], [1.11, 4.23, 32.49], [0.07, 2.15, 30.19], [-1.02, 5.24, 30.14], [-2.01, 3.19, 30.44], [1.03, 4.26, 27.82], [-4.09, 9.4, 27.59]], "relaxed_positions_A": [[-2.08, 6.23, 6.67], [-2.08, 8.31, 7.0], [-0.0, 6.23, 6.73], [-4.16, 4.15, 7.25], [-2.08, 8.31, 9.09], [-0.0, 8.31, 9.47], [-2.08, 6.23, 9.53], [-4.16, 6.23, 9.86], [0.0, 8.31, 11.6], [0.0, 6.23, 11.97], [-2.08, 8.31, 11.97], [-2.08, 6.23, 12.34], [0.0, 6.23, 14.1], [-2.08, 6.23, 14.47], [0.0, 8.31, 14.47], [-2.08, 4.16, 14.83], [-2.08, 6.23, 16.59], [-2.08, 8.31, 16.96], [0.0, 6.23, 16.96], [-4.16, 4.16, 17.33], [-2.08, 8.31, 19.09], [0.0, 8.31, 19.46], [-2.08, 6.23, 19.46], [-4.16, 6.23, 19.83], [0.04, 8.31, 21.53], [0.01, 6.27, 21.93], [-2.08, 8.31, 21.64], [-2.09, 6.38, 22.27], [0.02, 6.31, 24.09], [-2.05, 6.35, 24.32], [-4.16, 4.15, 24.21], [-2.07, 4.29, 24.31], [-2.08, 10.39, 6.67], [-6.24, 4.16, 7.0], [-0.0, 10.39, 6.73], [-4.16, 8.31, 7.25], [-6.24, 4.16, 9.09], [-4.16, 4.16, 9.47], [-2.08, 10.39, 9.53], [-4.16, 10.39, 9.86], [-4.16, 4.16, 11.6], [0.0, 10.39, 11.97], [-6.23, 4.16, 11.97], [-2.08, 10.39, 12.34], [0.0, 10.39, 14.1], [-2.08, 10.39, 14.47], [-4.16, 4.16, 14.47], [-2.08, 8.31, 14.83], [-2.08, 10.39, 16.59], [-6.23, 4.16, 16.96], [0.0, 10.39, 16.96], [-4.16, 8.31, 17.33], [-6.23, 4.16, 19.09], [-4.16, 4.16, 19.46], [-2.08, 10.39, 19.46], [-4.16, 10.39, 19.83], [-4.16, 4.15, 21.67], [0.03, 10.35, 21.99], [-6.22, 4.15, 22.23], [-2.06, 10.25, 22.29], [-0.02, 10.32, 24.27], [-2.1, 10.26, 24.35], [-4.23, 8.36, 25.0], [-2.09, 8.29, 25.02], [-6.24, 6.23, 6.67], [2.07, 4.16, 7.0], [-4.16, 6.23, 6.73], [4.15, 8.31, 7.25], [2.08, 4.16, 9.09], [-4.16, 8.31, 9.47], [-6.24, 6.23, 9.53], [-0.0, 2.08, 9.86], [-4.16, 8.31, 11.6], [-4.16, 6.23, 11.97], [2.08, 4.16, 11.97], [-6.23, 6.23, 12.34], [-4.16, 6.23, 14.1], [-6.23, 6.23, 14.47], [-4.16, 8.31, 14.47], [-6.23, 4.16, 14.83], [-6.23, 6.23, 16.59], [2.08, 4.16, 16.96], [-4.16, 6.23, 16.96], [-8.31, 4.16, 17.33], [2.08, 4.16, 19.09], [-4.16, 8.31, 19.46], [-6.23, 6.23, 19.46], [0.0, 2.08, 19.83], [-4.2, 8.32, 21.53], [-4.19, 6.27, 21.98], [2.06, 4.16, 21.93], [-6.23, 6.29, 22.39], [-4.14, 6.31, 24.24], [-6.24, 6.16, 24.64], [-4.14, 12.45, 24.22], [-6.24, 4.02, 24.37], [2.07, 6.23, 6.67], [2.07, 8.31, 7.0], [-4.16, 10.39, 6.73], [-0.0, 4.15, 7.25], [2.08, 8.31, 9.09], [4.15, 8.31, 9.47], [2.08, 6.23, 9.53], [-0.0, 6.23, 9.86], [4.16, 8.31, 11.6], [-4.16, 10.39, 11.97], [2.08, 8.31, 11.97], [2.08, 6.23, 12.34], [-4.16, 10.39, 14.1], [2.08, 6.23, 14.47], [4.16, 8.31, 14.47], [-6.23, 8.31, 14.83], [2.08, 6.23, 16.59], [2.08, 8.31, 16.96], [-4.16, 10.39, 16.96], [0.0, 4.16, 17.33], [2.08, 8.31, 19.09], [4.16, 8.31, 19.46], [2.08, 6.23, 19.46], [0.0, 6.23, 19.83], [-4.15, 12.46, 21.63], [-4.16, 10.36, 21.93], [2.1, 8.31, 21.91], [2.08, 6.24, 22.32], [-4.17, 10.31, 24.07], [2.08, 6.25, 24.42], [0.0, 4.17, 24.21], [1.96, 4.24, 25.03], [-2.08, 2.08, 6.67], [-2.08, 4.16, 7.0], [-0.0, 2.08, 6.73], [-0.0, 8.31, 7.25], [-2.08, 4.16, 9.09], [-0.0, 4.16, 9.47], [-2.08, 2.08, 9.53], [-0.0, 10.39, 9.86], [0.0, 4.16, 11.6], [0.0, 2.08, 11.97], [-2.08, 4.16, 11.97], [-2.08, 2.08, 12.34], [0.0, 2.08, 14.1], [-2.08, 2.08, 14.47], [0.0, 4.16, 14.47], [2.08, 8.31, 14.83], [-2.08, 2.08, 16.59], [-2.08, 4.16, 16.96], [0.0, 2.08, 16.96], [0.0, 8.31, 17.33], [-2.08, 4.16, 19.09], [0.0, 4.16, 19.46], [-2.08, 2.08, 19.46], [-4.16, 2.08, 19.83], [0.01, 4.17, 21.63], [0.0, 2.08, 22.0], [-2.09, 4.16, 22.21], [-2.08, 2.01, 22.39], [0.01, 2.08, 24.18], [-2.07, 2.16, 24.63], [0.06, 8.23, 25.17], [2.22, 8.25, 25.05], [-4.12, 9.45, 49.4], [-1.0, 10.49, 49.24], [-2.04, 8.41, 46.84], [-3.08, 11.52, 46.84], [-4.12, 9.45, 46.91], [-1.0, 10.49, 44.5], [-4.12, 9.45, 44.1], [-1.0, 10.49, 41.26], [-4.11, 9.45, 40.86], [-3.08, 11.53, 38.52], [-2.04, 8.41, 38.52], [-1.0, 10.49, 38.52], [-4.12, 9.45, 36.18], [-1.0, 10.49, 35.79], [-4.12, 9.45, 32.94], [-1.0, 10.49, 32.55], [-2.04, 8.41, 30.19], [-3.03, 11.56, 30.2], [-4.12, 9.44, 30.05], [-1.01, 10.57, 27.81], [-2.08, 2.84, 27.03], [-6.2, 5.29, 49.4], [-3.08, 6.33, 49.24], [-4.12, 4.25, 46.84], [-5.16, 7.37, 46.84], [-6.2, 5.29, 46.91], [-3.08, 6.33, 44.5], [-6.2, 5.29, 44.1], [-3.08, 6.33, 41.26], [-6.19, 5.29, 40.86], [-5.16, 7.37, 38.52], [-4.12, 4.25, 38.52], [-3.08, 6.33, 38.52], [-6.2, 5.29, 36.18], [-3.08, 6.33, 35.79], [-6.19, 5.29, 32.94], [-3.08, 6.33, 32.55], [-4.11, 4.26, 30.2], [-5.16, 7.33, 30.23], [-6.2, 5.3, 30.48], [-3.07, 6.28, 27.8], [0.04, 7.39, 27.63], [0.04, 7.37, 49.4], [3.15, 8.41, 49.24], [2.11, 6.33, 46.84], [1.08, 9.45, 46.84], [0.04, 7.37, 46.91], [3.16, 8.41, 44.5], [0.04, 7.37, 44.1], [3.16, 8.41, 41.26], [0.04, 7.37, 40.86], [1.08, 9.45, 38.52], [2.12, 6.33, 38.52], [3.16, 8.41, 38.52], [0.04, 7.37, 36.18], [3.16, 8.41, 35.79], [0.04, 7.37, 32.94], [3.16, 8.41, 32.55], [2.12, 6.33, 30.23], [1.08, 9.49, 30.23], [0.04, 7.37, 30.05], [3.23, 8.37, 27.87], [-6.16, 5.61, 27.05], [-2.04, 3.21, 49.4], [1.08, 4.25, 49.24], [0.04, 2.17, 46.84], [-1.0, 5.29, 46.84], [-2.04, 3.21, 46.91], [1.08, 4.25, 44.5], [-2.04, 3.21, 44.1], [1.08, 4.25, 41.26], [-2.04, 3.21, 40.86], [-1.0, 5.29, 38.52], [0.04, 2.17, 38.52], [1.08, 4.25, 38.52], [-2.04, 3.21, 36.18], [1.08, 4.25, 35.79], [-2.04, 3.21, 32.94], [1.08, 4.25, 32.55], [0.04, 2.17, 30.24], [-1.04, 5.25, 30.19], [-2.03, 3.21, 30.49], [1.0, 4.27, 27.86], [-4.12, 9.43, 27.65]], "largest_force_eV_per_A": 0.052}, "run_times": ["structure search with the learned potential PET-MAD and D3 (244 atoms): 304 s on 16 vCPUs (AMD EPYC).", "r²SCAN+rVV10 potentials and edges of a bulk crystal in our DFT code, 2 runs (7 to 8 atoms): 4 to 9 s each on 16 vCPUs (AMD EPYC, Intel Xeon).", "HSE06 band edges of a bulk crystal in our DFT code, 2 runs (7 to 8 atoms): 4 to 7 s each on 16 vCPUs (AMD EPYC).", "r²SCAN+rVV10 relaxation of a slab in our DFT code, 3 runs (84 to 244 atoms): 84 to 1,071 s each on 16 vCPUs (AMD EPYC, Intel Xeon).", "r²SCAN+rVV10 single point of a slab in our DFT code, 3 runs (84 to 244 atoms): 17 to 377 s each on 16 vCPUs (AMD EPYC, Intel Xeon)."]}